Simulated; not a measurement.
{"material": "P6₃/mcm Zr₅Al₃C(10-10) on Ia-3 Sc₂O₃(110)", "family": "metals on semiconductors and insulators", "design": {"substrate": "Sc2O3", "film": "Zr5Al3C", "fit": 1}, "method": "One abrupt interface between two stoichiometric slabs in vacuum, at 0 K, with the film strained to the substrate. Indices are on the axes of each space group's standard setting. Each crystal was relaxed beforehand in r²SCAN+rVV10 in VASP. The learned potential PET-MAD ranked its faces and endings, and with D3 chose the arrangement, and but for magnetic metals and some other magnets set the film's thinning and inner displacements and each slab's far face, which DFT holds as they are. r²SCAN+rVV10 in our DFT code (PAW, 480 eV, dipole correction) relaxed up to 6 Å on each side of the interface, and the same atoms of each slab alone, for up to three pairs of endings. The values are those of the pair with the highest work of separation less the cost of its two cuts, which is the potential's less what the bare slabs gain in DFT. Band edges are those of the unstrained bulk crystals in HSE06, plus any spin–orbit shift from r²SCAN in VASP, lined up by the atoms' potentials in each slab's middle, and followed to the interface along any field there.", "check_against_measurements": {"summary": "The barriers were compared with published measurements on 249 pairs, whatever face was measured and with a pair's two barriers related by its measured gap, and were 0.45 eV off for electrons and 0.53 for holes (root mean square), with the largest misses on wide gaps. Their differences between two substrates under one metal beat predicting none, though for electrons only narrowly without the gaps of over 5 eV, but those between two metals on one substrate didn't: they were 0.44 eV off against 0.38, though 70% of those measured at 0.2 eV or more had the right sign. The works were compared with those of 62 pairs, mostly from liquid drops on ceramics or glass and then raised by 28% (the median by which the solid metals' calculated surface energies exceed their liquids' measured surface tensions), and were 0.76 J/m² too high on average, most of all on nitrides, SiC and diamond, and their differences were worse than predicting none (1.04 against 0.54 J/m²). The dipole is unchecked. Where two metals' barriers were calculated to differ by 0.65 eV or more, the measured difference was typically a third of that, so a ranking of metals is the calculation's, and may not hold in real contacts. The 25 electron barriers that were calculated at 0.6 eV or less, with 1.5 eV or more for holes, were 0.5 eV too low on average. About a fifth of the library was added after this comparison: most of its magnets, ordered alloys and semimetals, every crystal of over 24 atoms, and those with Pr, Nd or a noble gas. Eleven electron barriers with those metals, seven of them Cr's, were then 0.77 eV off, or 0.43 without Cr on BN, which was 2.2 eV too low. Three more were stopped unfinished.", "properties": {"electron barrier": {"bar": "missed, with an error in a change of substrate of 0.63 eV, against a bar of 0.40 and 1.31 for predicting no change", "least_change_taken_as_resolved": "0.65 eV"}, "hole barrier": {"bar": "missed, with an error in a change of substrate of 0.80 eV, against a bar of 0.40 and 1.71 for predicting no change", "least_change_taken_as_resolved": "0.8 eV"}}, "failed": {"a barrier's change between two metals on one substrate": "an error of 0.44 eV, against a bar of 0.40 and 0.38 for predicting no change", "work of separation": "an error in a change of 1.04 J/m², against a bar of 0.45 and 0.54 for predicting no change"}}, "known_limit": "Against measurements of liquid metals on crystals with a gap, this method's works of separation did worse than predicting no change. They are those of ideal, clean faces, and can be many times the measured ones, above all on diamond, SiC and nitrides.", "warnings": ["Only those faces of Sc₂O₃ that have small cells were tried, so it may have one of lower energy.", "Nothing tests how far the two crystals would react in time, or whether this interface could be grown. Other faces, endings or oxygen contents can give very different values."], "caution": "Some of these results are doubtful; see the notes after them.", "substrate": {"formula": "Sc2O3", "space_group": "Ia-3", "lattice_lengths_A": [9.841, 9.841, 9.841], "face": "(110)", "cells_in_the_ending": 1, "outer_planes_before_relaxing": "ScO₃, Sc₃O₂ at 0.4 Å, O at 0.6 Å, Sc₃O₃ at 2.0 Å", "on_the_relaxed_bare_face": "each element's outermost atom lies at a depth of 0.0 Å for O and 0.3 Å for Sc", "hse06_gap_eV": 5.69, "r2scan_rvv10_gap_without_spin_orbit_coupling_eV": 4.42, "spin_orbit_coupling_included": false, "bare_ionisation_energy_eV": 6.65, "bare_electron_affinity_eV": 0.97}, "film": {"formula": "Zr5Al3C", "space_group": "P6_3/mcm", "lattice_lengths_A": [8.297, 8.297, 5.617], "face": "(10-10)", "cells_in_the_ending": 1, "outer_planes_before_relaxing": "Al₂, Zr₂ at 0.5 Å, Zr₂ at 1.3 Å, Zr₂Al₂C₂ at 2.9 Å", "on_the_relaxed_bare_face": "each element's outermost atom lies at a depth of 0.0 Å for Al, 0.4 Å for Zr and 2.9 Å for C", "note": "The lattice lengths are the unstrained crystal's, and the bare levels the strained film's.", "bare_work_function_eV": 4.61}, "fit": "3 cells of Zr₅Al₃C(10-10) on 2 of Sc₂O₃(110), with [1-213] along [001], in 137.0 Å² and 348 atoms; the film is strained by +1.2% and −3.1% in the plane and +0.6% along its normal", "values": {"electron_barrier_eV": 1.34, "hole_barrier_eV": 4.35, "work_of_separation_J_per_m2": 1.54, "shortest_distance_across_A": 1.87, "interface_dipole_eV": 2.3}, "standard_errors": {"work_of_separation_J_per_m2": 0.05, "electron_barrier_eV": 0.07, "hole_barrier_eV": 0.07, "interface_dipole_eV": 0.15, "shortest_distance_across_A": 0.03}, "definitions": {"electron_barrier_eV": "The substrate's conduction edge less the Fermi level.", "hole_barrier_eV": "The Fermi level less the substrate's valence edge.", "work_of_separation_J_per_m2": "The energy to part the interface into two relaxed slabs, with the film still strained.", "shortest_distance_across_A": "The shortest distance between an atom of the substrate and one of the film.", "interface_dipole_eV": "How far joining raises the film's levels against the substrate's, from where a common vacuum level puts them.", "standard_errors": "Rough allowances for tied endings, a field in a slab, charge in r²SCAN's bands or a semimetal's gap on the k-mesh. They aren't statistical, and leave out the method's own error."}, "search": ["the learned potential PET-MAD, with D3's dispersion, relaxed 32 placings of 2 pairs of endings, and has a work of separation of 1.76 J/m² for this one", "Sc₂O₃ ends, before relaxing and in one cell of its face, in ScO₃, Sc₃O₂ at 0.4 Å, O at 0.6 Å, Sc₃O₃ at 2.0 Å", "Zr₅Al₃C ends, before relaxing and in one cell of its face, in Al₂, Zr₂ at 0.5 Å, Zr₂ at 1.3 Å, Zr₂Al₂C₂ at 2.9 Å"], "other_endings": ["in the same DFT with Sc₂O₃ ending in Sc₃O₃, ScO₃ at 0.4 Å, ScO₃ at 1.8 Å, Sc₃O₂ at 2.1 Å, which ranks 0.09 J/m² behind: electron barrier 1.20 eV, hole barrier 4.49 eV, dipole +2.59 eV and work of separation 1.44 J/m², with a bare ionisation energy of 6.50 eV for Sc₂O₃ and Al–O nearest across (its joined cell's furthest atom, of Zr, moved 1.65 Å; less sure, for a rearranged joined cell)", "another pair of endings ties with the first, in this ranking or in the potential's alone, so its values could have come first"], "bonding": "shortest distance across 1.87 Å (Al–O, the film's atom first); contacts within 1.17 times their covalent radii and 0.7 Å of both atoms' shortest: Al–O 3.7 per nm² at 1.87–1.95 Å, Zr–O 3.7 per nm² at 2.06–2.47 Å, Al–Sc 2.2 per nm² at 2.82–3.12 Å, Zr–Sc 2.9 per nm² at 3.02–3.53 Å", "structure": {"cell_A": [[5.682, 8.035, 0.0], [-11.364, 8.035, 0.0], [0.0, 0.0, 48.0]], "symbols": "Sc O O O Sc Sc O O O Sc O Sc O O Sc Sc O Sc O O Sc O O O Sc Sc O O O Sc O Sc O O Sc Sc O Sc O O Sc O O O Sc Sc O O O Sc O Sc O O Sc Sc O Sc O O Sc O O O Sc Sc O O O Sc O Sc O O Sc Sc O Sc O O Sc O O O Sc Sc O O O Sc O Sc O O Sc Sc O Sc O O Sc O O O Sc Sc O O O Sc O Sc O O Sc Sc O Sc O O Sc O O O Sc Sc O O O Sc O Sc O O Sc Sc O Sc O O Sc O O O Sc Sc O O O Sc O Sc O O Sc Sc O Sc O O Sc O O O Sc Sc O O O Sc O Sc O O Sc Sc O Sc O O Sc O O O Sc Sc O O O Sc O Sc O O Sc Sc O Sc O O Sc O O O Sc Sc O O O Sc O Sc O O Sc Sc O Sc O O Sc O O O Sc Sc O O O Sc O Sc O O Sc Sc O Sc O O Al Al Zr Zr Zr Zr Zr Zr Al Al C C Zr Zr Zr Zr Al Al Al Al Zr Zr Zr Zr Zr Zr Al Al C C Zr Zr Zr Zr Al Al Al Al Zr Zr Zr Zr Zr Zr Al Al C C Zr Zr Zr Zr Al Al Al Al Zr Zr Zr Zr Zr Zr Al Al C C Zr Zr Zr Zr Al Al Al Al Zr Zr Zr Zr Zr Zr Al Al C C Zr Zr Zr Zr Al Al Al Al Zr Zr Zr Zr Zr Zr Al Al C C Zr Zr Zr Zr Al Al", "substrate_atoms": 240, "positions_from_the_learned_potential_A": [[-6.74, 10.98, 6.98], [0.31, 6.83, 6.86], [0.88, 1.27, 6.87], [-6.11, 9.03, 6.95], [-4.04, 9.32, 7.17], [1.64, 5.37, 7.14], [4.83, 7.36, 7.22], [-4.84, 11.33, 7.18], [-7.8, 12.74, 7.02], [-1.62, 7.32, 7.31], [0.82, 4.05, 8.35], [-7.28, 8.19, 8.36], [-7.83, 10.31, 8.5], [-4.99, 13.75, 8.65], [1.43, 2.04, 8.67], [-7.04, 14.06, 8.6], [2.2, 6.37, 8.77], [-1.22, 3.91, 8.97], [-3.48, 9.86, 9.03], [-9.35, 8.08, 9.02], [1.65, 4.88, 10.24], [4.86, 7.3, 10.28], [-6.51, 8.75, 10.27], [-7.59, 12.83, 10.35], [-7.3, 10.77, 10.48], [-1.64, 6.75, 10.45], [-5.27, 11.19, 10.54], [1.9, 2.85, 10.61], [-0.4, 5.02, 10.61], [-4.48, 9.17, 10.7], [-0.67, 7.93, 11.85], [4.06, 6.17, 11.92], [1.9, 5.99, 11.92], [-0.41, 2.16, 12.1], [-1.42, 4.02, 12.17], [-7.1, 8.04, 12.17], [-5.27, 13.92, 12.24], [-9.74, 9.9, 12.42], [-7.58, 10.08, 12.42], [-5.01, 8.14, 12.49], [-1.22, 6.89, 13.66], [-5.27, 11.06, 13.75], [-7.58, 13.25, 13.75], [-0.41, 4.89, 13.82], [1.62, 5.31, 13.91], [-4.06, 9.33, 13.91], [1.9, 3.25, 14.0], [0.82, 7.31, 14.07], [-10.55, 8.76, 14.07], [-7.31, 11.19, 14.16], [3.66, 8.03, 15.33], [-4.46, 12.2, 15.4], [-2.17, 6.26, 15.4], [-7.85, 9.71, 15.58], [4.26, 6.03, 15.65], [1.42, 2.01, 15.65], [-0.67, 2.34, 15.72], [1.62, 7.89, 15.9], [2.17, 5.8, 15.9], [-6.5, 12.06, 15.97], [-4.06, 8.9, 17.14], [2.02, 3.29, 17.23], [-0.82, 4.74, 17.23], [-10.43, 8.8, 17.3], [-1.62, 6.74, 17.39], [-7.31, 10.76, 17.39], [0.41, 7.17, 17.48], [4.74, 6.84, 17.55], [-6.09, 9.03, 17.55], [1.22, 5.17, 17.64], [-6.35, 11.95, 18.81], [1.22, 2.15, 18.88], [-3.78, 10.0, 18.88], [2.43, 6.17, 19.06], [-7.1, 8.04, 19.13], [-1.42, 4.02, 19.13], [-8.11, 9.9, 19.2], [-6.9, 13.92, 19.38], [-1.9, 6.07, 19.38], [0.67, 4.12, 19.45], [-6.9, 10.91, 20.62], [0.41, 7.04, 20.71], [-10.43, 9.24, 20.71], [-6.09, 8.9, 20.78], [-4.06, 9.33, 20.87], [1.62, 5.31, 20.87], [4.74, 7.27, 20.96], [-4.86, 11.33, 21.03], [-7.7, 12.78, 21.03], [-1.62, 7.17, 21.12], [0.83, 3.99, 22.27], [-7.28, 8.17, 22.31], [-7.84, 10.25, 22.37], [-5.02, 13.73, 22.54], [-9.94, 10.04, 22.56], [4.24, 6.03, 22.53], [2.19, 6.37, 22.63], [-1.21, 3.89, 22.79], [-3.52, 9.8, 22.92], [-9.34, 8.03, 22.97], [1.66, 4.87, 24.0], [4.84, 7.3, 24.21], [-6.45, 8.76, 24.18], [-7.57, 12.8, 24.18], [-7.27, 10.77, 24.32], [-1.6, 6.76, 24.4], [-5.24, 11.17, 24.51], [1.95, 2.8, 24.5], [-0.36, 5.03, 24.45], [-4.42, 9.16, 24.7], [-0.71, 8.14, 25.65], [3.86, 6.19, 25.69], [1.87, 6.17, 25.49], [-0.32, 2.09, 26.04], [-1.13, 3.95, 25.92], [1.34, 8.03, 25.83], [-5.47, 13.88, 26.34], [-9.72, 9.89, 26.24], [-7.5, 10.01, 26.31], [-5.12, 8.0, 26.45], [-3.9, 2.94, 6.98], [-8.21, 6.83, 6.86], [-1.96, 9.31, 6.87], [2.41, 9.03, 6.95], [-1.2, 1.28, 7.17], [-6.88, 5.37, 7.14], [-3.7, 7.36, 7.22], [-2.0, 3.29, 7.18], [-4.96, 4.7, 7.02], [-10.14, 7.32, 7.31], [-2.02, 12.08, 8.35], [1.24, 8.19, 8.36], [0.69, 10.31, 8.5], [-2.15, 5.71, 8.65], [-1.41, 10.08, 8.67], [-4.2, 6.02, 8.6], [-6.32, 6.37, 8.77], [-4.06, 11.95, 8.97], [-0.64, 1.82, 9.03], [-0.83, 8.08, 9.02], [-6.88, 4.88, 10.24], [-3.66, 7.3, 10.28], [2.01, 8.75, 10.27], [-4.75, 4.79, 10.35], [1.22, 10.77, 10.48], [-4.48, 14.79, 10.45], [-2.43, 3.16, 10.54], [-0.94, 10.89, 10.61], [-3.24, 13.06, 10.61], [4.05, 9.17, 10.7], [-9.19, 7.93, 11.85], [-4.46, 6.17, 11.92], [-6.62, 5.99, 11.92], [-3.25, 10.19, 12.1], [-4.26, 12.05, 12.17], [1.42, 8.04, 12.17], [-2.43, 5.88, 12.24], [-1.22, 9.9, 12.42], [0.94, 10.08, 12.42], [3.51, 8.14, 12.49], [-9.74, 6.89, 13.66], [-2.43, 3.02, 13.75], [-4.74, 5.22, 13.75], [-3.25, 12.92, 13.82], [-6.9, 5.31, 13.91], [-1.22, 1.29, 13.91], [-0.94, 11.28, 14.0], [-7.7, 7.31, 14.07], [-2.02, 8.76, 14.07], [-4.46, 3.16, 14.16], [-4.86, 8.03, 15.33], [-1.62, 4.16, 15.4], [-5.01, 14.29, 15.4], [0.67, 9.71, 15.58], [-4.26, 6.03, 15.65], [-1.42, 10.04, 15.65], [-3.51, 10.37, 15.72], [-6.9, 7.89, 15.9], [-6.35, 5.8, 15.9], [-3.66, 4.02, 15.97], [-1.22, 0.86, 17.14], [-0.82, 11.33, 17.23], [-3.66, 12.78, 17.23], [-1.9, 8.8, 17.3], [-4.46, 14.78, 17.39], [1.22, 10.76, 17.39], [-8.11, 7.17, 17.48], [-3.78, 6.84, 17.55], [2.43, 9.03, 17.55], [-7.31, 5.17, 17.64], [-3.51, 3.92, 18.81], [-1.62, 10.19, 18.88], [-0.94, 1.97, 18.88], [-6.09, 6.17, 19.06], [1.42, 8.04, 19.13], [-4.26, 12.05, 19.13], [0.41, 9.9, 19.2], [-4.06, 5.88, 19.38], [-4.74, 14.1, 19.38], [-2.17, 12.15, 19.45], [-4.06, 2.87, 20.62], [-8.11, 7.04, 20.71], [-1.9, 9.24, 20.71], [2.43, 8.9, 20.78], [-1.22, 1.29, 20.87], [-6.9, 5.31, 20.87], [-3.78, 7.27, 20.96], [-2.02, 3.29, 21.03], [-4.86, 4.74, 21.03], [-10.15, 7.17, 21.12], [-2.07, 12.06, 22.32], [1.22, 8.18, 22.31], [0.65, 10.28, 22.35], [-2.19, 5.71, 22.58], [-1.42, 10.03, 22.59], [-4.26, 6.05, 22.58], [-6.36, 6.36, 22.69], [-4.07, 11.89, 22.83], [-0.65, 1.78, 22.88], [-0.82, 8.02, 22.93], [-1.25, 12.92, 24.08], [-3.63, 7.28, 24.32], [2.09, 8.85, 24.11], [-4.78, 4.83, 24.25], [1.28, 10.85, 24.28], [-4.53, 14.79, 24.26], [-2.32, 3.17, 24.46], [-0.93, 10.9, 24.5], [-3.33, 13.1, 24.55], [-1.58, 1.17, 24.62], [-9.33, 7.85, 25.87], [-4.44, 6.09, 25.87], [-6.73, 5.93, 25.88], [-3.26, 10.22, 26.2], [-4.27, 12.1, 26.04], [-7.16, 7.98, 25.94], [-2.4, 5.61, 26.16], [-1.13, 9.95, 26.27], [1.07, 10.3, 26.25], [3.4, 8.11, 26.46], [-5.34, 12.44, 41.14], [-7.42, 8.83, 41.14], [-1.64, 9.29, 40.7], [-2.59, 11.97, 40.48], [-5.03, 9.59, 39.77], [-7.73, 11.67, 39.77], [-5.13, 12.55, 38.22], [-7.63, 8.71, 38.22], [1.38, 2.98, 38.22], [-2.78, 10.25, 38.22], [-5.43, 7.95, 38.2], [-6.38, 10.63, 38.2], [-7.72, 11.68, 36.6], [-5.03, 9.59, 36.6], [-9.22, 6.62, 35.75], [-10.17, 9.29, 35.92], [-7.43, 8.82, 35.33], [-5.32, 12.44, 35.33], [-9.11, 11.1, 33.91], [-3.65, 10.15, 33.91], [-5.43, 7.95, 33.5], [-6.38, 10.63, 33.33], [-8.83, 8.28, 32.61], [-3.95, 13.01, 32.65], [-8.92, 11.23, 30.97], [-3.83, 10.06, 31.06], [-6.13, 12.16, 30.93], [-6.58, 9.09, 30.93], [-9.21, 6.61, 31.03], [-10.19, 9.31, 30.9], [-3.75, 12.93, 29.49], [-8.76, 8.2, 29.5], [-5.31, 7.9, 28.54], [-6.74, 10.48, 28.24], [-3.6, 10.18, 28.09], [2.31, 4.11, 28.14], [-1.55, 1.73, 41.14], [2.05, 6.15, 41.14], [-9.21, 6.61, 40.7], [-10.16, 9.29, 40.48], [4.44, 6.91, 39.77], [1.74, 8.99, 39.77], [-1.34, 1.84, 38.22], [1.84, 6.03, 38.22], [-0.51, 8.33, 38.22], [-10.35, 7.57, 38.22], [-7.33, 13.31, 38.2], [3.09, 7.95, 38.2], [1.75, 9.0, 36.6], [4.44, 6.91, 36.6], [0.25, 3.94, 35.75], [-0.7, 6.61, 35.92], [2.04, 6.15, 35.33], [-1.53, 1.73, 35.33], [0.36, 8.42, 33.91], [-5.54, 15.51, 33.91], [-7.33, 13.31, 33.5], [3.09, 7.96, 33.33], [0.67, 5.55, 32.6], [-0.16, 2.3, 32.56], [0.54, 8.5, 31.18], [-5.72, 15.4, 30.94], [3.29, 9.63, 30.83], [2.93, 6.22, 30.86], [0.21, 3.96, 30.94], [-0.78, 6.61, 31.14], [-0.04, 2.43, 29.33], [0.43, 5.72, 29.46], [-6.58, 13.44, 28.51], [3.15, 7.91, 28.48], [-4.27, 14.89, 27.32], [0.33, 8.39, 28.49], [-3.45, 7.09, 41.14], [0.16, 11.51, 41.14], [0.26, 3.94, 40.7], [-0.69, 6.62, 40.48], [-3.13, 4.24, 39.77], [-5.84, 6.32, 39.77], [-3.24, 7.19, 38.22], [-0.05, 11.39, 38.22], [-2.41, 13.69, 38.22], [-0.88, 4.89, 38.22], [-3.54, 2.6, 38.2], [-4.49, 5.27, 38.2], [-5.83, 6.32, 36.6], [-3.14, 4.23, 36.6], [-1.64, 9.3, 35.75], [-2.59, 11.97, 35.92], [0.14, 11.5, 35.33], [-3.43, 7.09, 35.33], [-7.22, 5.74, 33.91], [-1.75, 4.8, 33.91], [-3.54, 2.59, 33.5], [-4.48, 5.28, 33.33], [-1.22, 10.94, 32.71], [-2.07, 7.65, 32.73], [-7.02, 5.9, 31.12], [-2.0, 4.69, 31.01], [-4.33, 7.1, 31.13], [-4.58, 3.33, 31.07], [-1.65, 9.3, 31.18], [-2.55, 11.97, 31.13], [-2.11, 7.76, 29.62], [-1.21, 10.9, 29.57], [1.8, 10.69, 28.16], [-4.83, 5.23, 29.19], [-2.32, 5.36, 28.02], [-7.2, 5.49, 27.66]], "relaxed_positions_A": [[-6.74, 10.98, 6.98], [0.31, 6.83, 6.86], [0.88, 1.27, 6.87], [-6.11, 9.03, 6.95], [-4.04, 9.32, 7.17], [1.64, 5.37, 7.14], [4.83, 7.36, 7.22], [-4.84, 11.33, 7.18], [-7.8, 12.74, 7.02], [-1.62, 7.32, 7.31], [0.82, 4.05, 8.35], [-7.28, 8.19, 8.36], [-7.83, 10.31, 8.5], [-4.99, 13.75, 8.65], [1.43, 2.04, 8.67], [-7.04, 14.06, 8.6], [2.2, 6.37, 8.77], [-1.22, 3.91, 8.97], [-3.48, 9.86, 9.03], [-9.35, 8.08, 9.02], [1.65, 4.88, 10.24], [4.86, 7.3, 10.28], [-6.51, 8.75, 10.27], [-7.59, 12.83, 10.35], [-7.3, 10.77, 10.48], [-1.64, 6.75, 10.45], [-5.27, 11.19, 10.54], [1.9, 2.85, 10.61], [-0.4, 5.02, 10.61], [-4.48, 9.17, 10.7], [-0.67, 7.93, 11.85], [4.06, 6.17, 11.92], [1.9, 5.99, 11.92], [-0.41, 2.16, 12.1], [-1.42, 4.02, 12.17], [-7.1, 8.04, 12.17], [-5.27, 13.92, 12.24], [-9.74, 9.9, 12.42], [-7.58, 10.08, 12.42], [-5.01, 8.14, 12.49], [-1.22, 6.89, 13.66], [-5.27, 11.06, 13.75], [-7.58, 13.25, 13.75], [-0.41, 4.89, 13.82], [1.62, 5.31, 13.91], [-4.06, 9.33, 13.91], [1.9, 3.25, 14.0], [0.82, 7.31, 14.07], [-10.55, 8.76, 14.07], [-7.31, 11.19, 14.16], [3.66, 8.03, 15.33], [-4.46, 12.2, 15.4], [-2.17, 6.26, 15.4], [-7.85, 9.71, 15.58], [4.26, 6.03, 15.65], [1.42, 2.01, 15.65], [-0.67, 2.34, 15.72], [1.62, 7.89, 15.9], [2.17, 5.8, 15.9], [-6.5, 12.06, 15.97], [-4.06, 8.9, 17.14], [2.02, 3.29, 17.23], [-0.82, 4.74, 17.23], [-10.43, 8.8, 17.3], [-1.62, 6.74, 17.39], [-7.31, 10.76, 17.39], [0.41, 7.17, 17.48], [4.74, 6.84, 17.55], [-6.09, 9.03, 17.55], [1.22, 5.17, 17.64], [-6.35, 11.95, 18.81], [1.22, 2.15, 18.88], [-3.78, 10.0, 18.88], [2.43, 6.17, 19.06], [-7.1, 8.04, 19.13], [-1.42, 4.02, 19.13], [-8.11, 9.9, 19.2], [-6.9, 13.92, 19.38], [-1.9, 6.07, 19.38], [0.67, 4.12, 19.45], [-6.9, 10.91, 20.62], [0.41, 7.04, 20.71], [-10.43, 9.24, 20.71], [-6.09, 8.9, 20.78], [-4.06, 9.33, 20.87], [1.62, 5.31, 20.87], [4.74, 7.27, 20.96], [-4.86, 11.33, 21.03], [-7.7, 12.78, 21.03], [-1.62, 7.17, 21.12], [0.83, 3.99, 22.24], [-7.29, 8.18, 22.34], [-7.84, 10.25, 22.35], [-5.02, 13.73, 22.52], [-9.94, 10.04, 22.6], [4.24, 6.03, 22.57], [2.18, 6.37, 22.61], [-1.21, 3.88, 22.82], [-3.53, 9.8, 22.9], [-9.34, 8.02, 22.96], [1.66, 4.86, 24.02], [4.83, 7.29, 24.19], [-6.47, 8.76, 24.16], [-7.57, 12.79, 24.17], [-7.28, 10.76, 24.35], [-1.6, 6.75, 24.43], [-5.23, 11.18, 24.51], [1.97, 2.79, 24.48], [-0.36, 5.0, 24.43], [-4.44, 9.15, 24.73], [-0.71, 8.16, 25.63], [3.84, 6.19, 25.73], [1.86, 6.2, 25.45], [-0.3, 2.09, 25.93], [-1.15, 3.92, 25.93], [1.33, 8.05, 25.86], [-5.47, 13.9, 26.39], [-9.71, 9.89, 26.27], [-7.5, 10.0, 26.3], [-5.12, 8.01, 26.4], [-3.9, 2.94, 6.98], [-8.21, 6.83, 6.86], [-1.96, 9.31, 6.87], [2.41, 9.03, 6.95], [-1.2, 1.28, 7.17], [-6.88, 5.37, 7.14], [-3.7, 7.36, 7.22], [-2.0, 3.29, 7.18], [-4.96, 4.7, 7.02], [-10.14, 7.32, 7.31], [-2.02, 12.08, 8.35], [1.24, 8.19, 8.36], [0.69, 10.31, 8.5], [-2.15, 5.71, 8.65], [-1.41, 10.08, 8.67], [-4.2, 6.02, 8.6], [-6.32, 6.37, 8.77], [-4.06, 11.95, 8.97], [-0.64, 1.82, 9.03], [-0.83, 8.08, 9.02], [-6.88, 4.88, 10.24], [-3.66, 7.3, 10.28], [2.01, 8.75, 10.27], [-4.75, 4.79, 10.35], [1.22, 10.77, 10.48], [-4.48, 14.79, 10.45], [-2.43, 3.16, 10.54], [-0.94, 10.89, 10.61], [-3.24, 13.06, 10.61], [4.05, 9.17, 10.7], [-9.19, 7.93, 11.85], [-4.46, 6.17, 11.92], [-6.62, 5.99, 11.92], [-3.25, 10.19, 12.1], [-4.26, 12.05, 12.17], [1.42, 8.04, 12.17], [-2.43, 5.88, 12.24], [-1.22, 9.9, 12.42], [0.94, 10.08, 12.42], [3.51, 8.14, 12.49], [-9.74, 6.89, 13.66], [-2.43, 3.02, 13.75], [-4.74, 5.22, 13.75], [-3.25, 12.92, 13.82], [-6.9, 5.31, 13.91], [-1.22, 1.29, 13.91], [-0.94, 11.28, 14.0], [-7.7, 7.31, 14.07], [-2.02, 8.76, 14.07], [-4.46, 3.16, 14.16], [-4.86, 8.03, 15.33], [-1.62, 4.16, 15.4], [-5.01, 14.29, 15.4], [0.67, 9.71, 15.58], [-4.26, 6.03, 15.65], [-1.42, 10.04, 15.65], [-3.51, 10.37, 15.72], [-6.9, 7.89, 15.9], [-6.35, 5.8, 15.9], [-3.66, 4.02, 15.97], [-1.22, 0.86, 17.14], [-0.82, 11.33, 17.23], [-3.66, 12.78, 17.23], [-1.9, 8.8, 17.3], [-4.46, 14.78, 17.39], [1.22, 10.76, 17.39], [-8.11, 7.17, 17.48], [-3.78, 6.84, 17.55], [2.43, 9.03, 17.55], [-7.31, 5.17, 17.64], [-3.51, 3.92, 18.81], [-1.62, 10.19, 18.88], [-0.94, 1.97, 18.88], [-6.09, 6.17, 19.06], [1.42, 8.04, 19.13], [-4.26, 12.05, 19.13], [0.41, 9.9, 19.2], [-4.06, 5.88, 19.38], [-4.74, 14.1, 19.38], [-2.17, 12.15, 19.45], [-4.06, 2.87, 20.62], [-8.11, 7.04, 20.71], [-1.9, 9.24, 20.71], [2.43, 8.9, 20.78], [-1.22, 1.29, 20.87], [-6.9, 5.31, 20.87], [-3.78, 7.27, 20.96], [-2.02, 3.29, 21.03], [-4.86, 4.74, 21.03], [-10.15, 7.17, 21.12], [-2.07, 12.06, 22.3], [1.21, 8.19, 22.34], [0.64, 10.29, 22.33], [-2.18, 5.71, 22.55], [-1.43, 10.03, 22.62], [-4.25, 6.05, 22.63], [-6.36, 6.36, 22.68], [-4.07, 11.88, 22.86], [-0.66, 1.77, 22.85], [-0.82, 8.03, 22.91], [-1.24, 12.92, 24.1], [-3.63, 7.29, 24.28], [2.07, 8.86, 24.1], [-4.77, 4.83, 24.25], [1.27, 10.84, 24.31], [-4.53, 14.79, 24.28], [-2.34, 3.16, 24.44], [-0.95, 10.9, 24.48], [-3.33, 13.09, 24.53], [-1.59, 1.15, 24.63], [-9.35, 7.86, 25.84], [-4.44, 6.1, 25.91], [-6.75, 5.92, 25.88], [-3.27, 10.23, 26.17], [-4.29, 12.1, 26.07], [-7.16, 7.97, 25.96], [-2.36, 5.65, 26.11], [-1.13, 9.97, 26.29], [1.05, 10.3, 26.25], [3.41, 8.14, 26.4], [-5.32, 12.44, 41.18], [-7.4, 8.82, 41.18], [-1.62, 9.29, 40.74], [-2.57, 11.97, 40.52], [-5.0, 9.59, 39.81], [-7.71, 11.67, 39.81], [-5.11, 12.54, 38.26], [-7.6, 8.7, 38.26], [1.4, 2.97, 38.26], [-2.75, 10.24, 38.26], [-5.41, 7.95, 38.24], [-6.36, 10.63, 38.24], [-7.7, 11.67, 36.64], [-5.01, 9.58, 36.64], [-9.19, 6.61, 35.79], [-10.15, 9.28, 35.95], [-7.41, 8.82, 35.37], [-5.3, 12.44, 35.37], [-9.09, 11.09, 33.95], [-3.62, 10.15, 33.95], [-5.41, 7.94, 33.54], [-6.35, 10.63, 33.37], [-8.8, 8.25, 32.65], [-3.93, 13.0, 32.68], [-8.9, 11.23, 31.01], [-3.81, 10.03, 31.11], [-6.13, 12.13, 30.96], [-6.54, 9.08, 30.97], [-9.17, 6.58, 31.02], [-10.14, 9.3, 30.92], [-3.76, 12.9, 29.51], [-8.72, 8.18, 29.52], [-5.28, 7.9, 28.56], [-6.7, 10.47, 28.25], [-3.61, 10.18, 28.09], [2.31, 4.09, 28.15], [-1.53, 1.72, 41.18], [2.07, 6.14, 41.18], [-9.19, 6.61, 40.74], [-10.14, 9.29, 40.52], [4.47, 6.91, 39.81], [1.76, 8.99, 39.81], [-1.32, 1.83, 38.26], [1.87, 6.02, 38.26], [-0.49, 8.33, 38.26], [-10.33, 7.57, 38.26], [-7.3, 13.3, 38.24], [3.11, 7.95, 38.24], [1.77, 8.99, 36.64], [4.46, 6.9, 36.64], [0.28, 3.93, 35.79], [-0.68, 6.61, 35.95], [2.06, 6.14, 35.37], [-1.51, 1.72, 35.37], [0.38, 8.41, 33.95], [-5.52, 15.51, 33.95], [-7.31, 13.3, 33.54], [3.12, 7.95, 33.37], [0.69, 5.54, 32.65], [-0.13, 2.3, 32.59], [0.56, 8.5, 31.19], [-5.69, 15.37, 30.98], [3.3, 9.63, 30.91], [2.93, 6.28, 30.88], [0.2, 3.95, 30.95], [-0.76, 6.61, 31.15], [0.02, 2.35, 29.37], [0.44, 5.69, 29.48], [-6.63, 13.44, 28.51], [3.21, 8.04, 28.46], [-4.29, 14.99, 27.35], [0.36, 8.33, 28.49], [-3.42, 7.08, 41.18], [0.18, 11.5, 41.18], [0.28, 3.93, 40.74], [-0.67, 6.61, 40.52], [-3.11, 4.23, 39.81], [-5.82, 6.31, 39.81], [-3.22, 7.19, 38.26], [-0.03, 11.38, 38.26], [-2.39, 13.68, 38.26], [-0.86, 4.89, 38.26], [-3.52, 2.59, 38.24], [-4.46, 5.27, 38.24], [-5.81, 6.31, 36.64], [-3.11, 4.22, 36.64], [-1.62, 9.29, 35.79], [-2.57, 11.96, 35.95], [0.16, 11.5, 35.37], [-3.4, 7.08, 35.37], [-7.2, 5.73, 33.95], [-1.73, 4.79, 33.95], [-3.52, 2.59, 33.54], [-4.46, 5.27, 33.37], [-1.2, 10.93, 32.74], [-2.05, 7.67, 32.76], [-6.97, 5.86, 31.13], [-2.01, 4.73, 31.06], [-4.3, 7.11, 31.15], [-4.58, 3.35, 31.08], [-1.62, 9.31, 31.17], [-2.54, 11.96, 31.14], [-2.11, 7.79, 29.6], [-1.2, 10.91, 29.56], [1.8, 10.7, 28.2], [-4.76, 5.25, 29.13], [-2.27, 5.45, 27.99], [-7.21, 5.5, 27.68]], "largest_force_eV_per_A": 0.068}, "notes_on_the_results": {"warnings": ["The joined cell has rearranged, moving an atom of Al in Zr₅Al₃C by 1.5 Å, and another search could end elsewhere.", "The crystals have begun to react or mix, and the values include that. These atoms have lost at least half of their shortest bonds to their own crystal, and are bonded to the other: 1 Al of Zr₅Al₃C (from Zr to O)."]}, "run_times": ["structure search with the learned potential PET-MAD and D3 (348 atoms): 1,061 s on 16 vCPUs (AMD EPYC).", "r²SCAN+rVV10 potentials and edges of a bulk crystal in our DFT code (40 atoms): 10 s on 16 vCPUs (Intel Xeon).", "HSE06 band edges of a bulk crystal in our DFT code (40 atoms): 41 s on 60 vCPUs (AMD EPYC).", "r²SCAN+rVV10 relaxation of a slab in our DFT code, 6 runs (108 to 348 atoms): 277 to 3,982 s each on 16 vCPUs (AMD EPYC, Intel Xeon).", "r²SCAN+rVV10 single point of a slab in our DFT code, 2 runs (348 atoms): 465 to 1,139 s each on 60 vCPUs (AMD EPYC, Intel Xeon).", "r²SCAN+rVV10 single point of a slab in our DFT code, 3 runs (108 to 240 atoms): 123 to 310 s each on 16 vCPUs (AMD EPYC, Intel Xeon)."]}